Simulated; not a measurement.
{"property": "how strain changes a point defect's energies", "host": "germanium", "formula": "Ge", "defect": "P on a site of Ge paired with Sn on a site of Ge", "symbol": "P_Ge–Sn_Ge", "method": "Plane-wave PAW DFT, in a supercell of 256 sites with one k-point away from Γ, Gaussian smearing of 0.01 eV and no symmetry, at 0 K and without vibrations, dispersion or spin–orbit coupling. Each charge starts from its own lowest site, structure and spin, which a search of many sites, rebonded shapes and random moves had found in r²SCAN and HSE06, without strain and with an older build. HSE06 relaxed the atoms to 0.005 eV/Å without strain, and to 0.01 at each strain of the series. DD-r²SCAN and r²SCAN each moved the atoms again, without strain. Each method has its own lattice and elastic constants, and its cutoff's middle is 390 eV in HSE06, 450 eV in DD-r²SCAN and 450 eV in r²SCAN. DD-r²SCAN is a dielectric-dependent global hybrid on r²SCAN, whose 5.8% of exact exchange is the inverse of r²SCAN's optical permittivity. Each relaxed cell was searched for lower electronic states. A strained one starts from the unstrained structure and magnetic order, so another form may come lower under strain. Dipoles come from the stress less the perfect supercell's, averaged over the defect's own symmetry. Charged formation energies have Kumagai and Oba's correction, with r²SCAN's static permittivity and its slope in the strain. Their dipoles take the band edge's own slope, in place of the program's estimated offset.", "known_error": "Against measurements, and as a share of their mean size, HSE06 missed the volumes of 12 dopants in Si, Ge, GaAs and diamond by 20% on average, the pressure shifts of 16 levels in Si, Ge, GaAs and InP by 19%, and the traceless dipoles of 6 defects in Si and diamond by 26%, with every clear sign right. Most of those levels' shifts are largely the band's own. No other host was checked, and so no oxide or nitride.", "definitions": "Strain and stress are positive in tension. The conventional cell's a lies along x and its b in the plane of x and y, and tensors are listed as xx, yy, zz, yz, xz and xy. The elastic dipole is minus the formation energy's slope in the strain, with the atoms' chemical potentials fixed. The relaxation volume is that energy's slope in the pressure, where 1 Å³ is 6.24 meV/GPa. It's the crystal's change of volume at a fixed number of sites. An atom's listed neighbours are only its nearest, and may leave out bonds that are over about a tenth longer. A charged defect's values depend on where its electrons go, and have the Fermi level tied to the valence band's top unless they name the conduction band. Where a strain splits either edge, dipoles and slopes take its mean, while the series takes the highest valence state and the lowest conduction one. Germanium's gap and conduction edge are taken at L, as in the real crystal, though a method can put Γ lower. Under biaxial strain the crystal is a film on the named plane with a free face, and under uniaxial stress a bar along the named direction with free sides, both by linear elasticity.", "notes": ["In this host relaxation volumes, and the slopes that follow from them, depend on the supercell's size. In r²SCAN a larger supercell changed 9 of 13 tested states' relaxation volumes in this host by 12 to 36%."], "host_crystal": {"space_group": "Fd-3m", "a_b_c_Å": {"HSE06": [5.686, 5.686, 5.686], "DD-r²SCAN": [5.667, 5.667, 5.667], "r²SCAN": [5.676, 5.676, 5.676]}, "volume_per_atom_Å3": {"HSE06": 22.98, "DD-r²SCAN": 22.75, "r²SCAN": 22.86}, "bulk_modulus_GPa": {"HSE06": 72, "DD-r²SCAN": 74, "r²SCAN": 72}, "elastic_constants_in_HSE06_GPa": {"C11": 128, "C12": 44, "C44": 68}, "band_gap_eV": {"HSE06": 0.74, "DD-r²SCAN": 0.67, "r²SCAN": 0.43}, "gap_under_pressure_meV_per_GPa": {"HSE06": 50.6, "DD-r²SCAN": 48.3, "r²SCAN": 46.5}, "dipole_to_add_per_unit_charge_for_the_conduction_band_in_HSE06_eV": [3.7, 3.7, 3.7, 0.0, 0.0, 0.0]}, "states": [{"charge": 1, "net_spin_μB": 0, "structure_in_HSE06": {"point_group_within_0.04_Å": "3m", "in_words": "One Sn has 1 P at 2.57 Å and 3 Ge at 2.60 Å, and lies on a site of Ge, which in the perfect crystal has 4 neighbours at a mean 2.46 Å. One P has 3 Ge at 2.42 Å and 1 Sn at 2.57 Å, and lies on a site of Ge, which in the perfect crystal has 4 neighbours at a mean 2.46 Å.", "nearest_atoms_Å": ["Sn -0.74 0.74 -0.74", "P 0.74 -0.74 0.74", "Ge 2.10 -2.10 -0.73", "Ge -0.73 -2.10 2.10", "Ge 2.10 0.73 2.10", "Ge -2.24 2.24 0.77", "Ge -2.24 -0.77 -2.24", "Ge 0.77 2.24 -2.24"]}, "Bader_charges_and_volumes_in_HSE06": "Sn +0.48 e and 26.4 Å³; P -0.75 e and 25.5 Å³", "elastic_dipole_eV": {"HSE06": [3.1, 3.1, 3.1, 0.0, 0.0, 0.0], "DD-r²SCAN": [3.5, 3.5, 3.5, 0.0, 0.0, 0.0], "r²SCAN": [3.6, 3.6, 3.6, 0.0, 0.0, 0.0]}, "relaxation_volume_Å3": {"HSE06": 7.0, "DD-r²SCAN": 7.7, "r²SCAN": 8.0}, "relaxation_volume_with_the_Fermi_level_at_the_conduction_band_Å3": {"HSE06": 15.1, "DD-r²SCAN": 15.4, "r²SCAN": 15.4}, "slopes_of_the_formation_energy": {"meV_per_%_of_biaxial_strain": {"(0 0 1)": {"HSE06": -41, "DD-r²SCAN": -46, "r²SCAN": -46}}, "meV_per_%_of_strain_under_uniaxial_stress": {"[1 1 0]": {"HSE06": -20, "DD-r²SCAN": -23, "r²SCAN": -23}}}}], "agreement_of_the_methods": "Each of the defect's volumes and slopes has 3 methods. Of the 4 that aren't close to zero, they agree on every sign, and their range is a median 12% of the largest size.", "series_in_HSE06": {"hydrostatic_pressure": {"volume_change_%": [-1.5, 0.0, 1.5], "pressure_GPa": [1.13, 0.0, -1.04], "band_gap_eV": [0.796, 0.74, 0.686], "charge_+1": {"change_in_formation_energy_meV": [48, 0, -45], "the_same_at_the_conduction_band_meV": [103, 0, -100], "mean_distance_from_Sn_to_its_1_nearest_P_Å": [2.561, 2.574, 2.587], "mean_distance_from_P_to_its_3_nearest_Ge_Å": [2.403, 2.415, 2.427]}}, "biaxial_strain_on_(0 0 1)": {"strain_%": [-2.0, -1.0, 0.0, 1.0, 2.0], "stress_GPa": [-3.05, -1.47, 0.0, 1.36, 2.62], "volume_change_per_unit_strain": 1.3, "band_gap_eV": [0.715, 0.735, 0.74, 0.598, 0.45], "rise_of_the_valence_top_beyond_its_mean_slope_meV": [101, 48, 0, 91, 179], "what_spin–orbit_coupling_would_add_to_that_rise_meV": [1, 0, 0, -35, -54], "charge_+1": {"change_in_formation_energy_meV": [180, 88, 0, 50, 96], "the_same_at_the_conduction_band_meV": [155, 83, 0, -93, -195], "mean_distance_from_Sn_to_its_1_nearest_P_Å": [2.552, 2.563, 2.574, 2.584, 2.595], "mean_distance_from_P_to_its_3_nearest_Ge_Å": [2.393, 2.404, 2.415, 2.426, 2.437]}}, "uniaxial_stress_along_[1 1 0]": {"strain_%": [-1.0, 0.0, 1.0], "stress_GPa": [-1.42, 0.0, 1.35], "volume_change_per_unit_strain": 0.64, "band_gap_eV": [0.639, 0.74, 0.616], "rise_of_the_valence_top_beyond_its_mean_slope_meV": [68, 0, 44], "what_spin–orbit_coupling_would_add_to_that_rise_meV": [-27, 0, -12], "charge_+1": {"change_in_formation_energy_meV": [88, 0, 24], "the_same_at_the_conduction_band_meV": [-14, 0, -101], "mean_distance_from_Sn_to_its_1_nearest_P_Å": [2.572, 2.574, 2.575], "mean_distance_from_P_to_its_3_nearest_Ge_Å": [2.408, 2.415, 2.422]}}}, "run_times": ["HSE06 relaxation and search for lower states of the perfect supercell, in the DFT code (256 atoms): 84 s on one H200.", "HSE06 relaxation and search for lower states, in the DFT code (256 atoms): 94 s on one H100.", "HSE06 relaxations and searches for lower states under strain of the perfect supercell, in the DFT code, 3 runs (256 atoms): 146 to 266 s each on one H200.", "HSE06 relaxations and searches for lower states under strain, in the DFT code (256 atoms): 634 s on one H100.", "DD-r²SCAN relaxation and search for lower states of the perfect supercell, in the DFT code (256 atoms): 108 s on one H200.", "DD-r²SCAN relaxation and search for lower states, in the DFT code (256 atoms): 107 s on one H100.", "r²SCAN relaxation and search for lower states of the perfect supercell, in the DFT code (256 atoms): 252 s on 32 vCPUs (AMD EPYC).", "r²SCAN relaxation and search for lower states, in the DFT code (256 atoms): 423 s on 32 vCPUs (Intel Xeon 6975P-C)."]}